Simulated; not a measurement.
{"reaction": "Ta((CH3)3CN)(N(CH3)2)3 + SiH4 → TaH(SiH3NC(CH3)3)(N(CH3)2)3", "what": "Addition in the gas: the Si–H bond of SiH4 adds across Ta=(CH3)3CN, with H going to Ta.", "abbreviations": {"(CH3)3CN": "tert-butylimido, bound by N"}, "about": "One reaction of two uncharged molecules in the gas. The first is a precursor for atomic layer or chemical vapour deposition, a fragment of one or the product of its earlier exchanges, and the other a co-reactant, etchant, by-product or radical that it may meet. Such reactions run where doses overlap, and are only analogues of those on a surface. The reaction was listed by rule, so the same pair may react faster in another way, and its molecules may never have been made. Each is taken as a monomer, though some, such as BH3 and many of Al's, dimerise. Formulas show which atoms are joined, and no multiple bonds.", "method": {"program": "PySCF 2.15.1, in Gaussian basis sets with density fitting. Elements beyond Kr have scalar-relativistic core potentials, and lighter ones no relativity.", "search": "The learned potential OrbMol-v2 searched each molecule's shapes, conformers and spins. It sought the path from random guesses with the bonds half made, and by drawing the free molecules together, and followed each saddle down on both sides. Isomers of one complex are taken to interconvert freely.", "structures": "The lowest few forms of each molecule and the lowest path's saddles were relaxed in ωB97X-D3(BJ), in def2-TZVP with def2-SVP on C and H. So were that path's intermediates, and the reactants' complex and the deepest one where the potential binds them by over 34 kJ/mol, in one whole spin. That functional also gave the harmonic vibrations (by finite differences), the dipoles, the Mayer bond orders and the Hirshfeld charges, whose free atoms are spherical, spin-restricted Hartree–Fock ones.", "energies": "Single points on those structures in def2-TZVPD, with no counterpoise correction. ωB97M-V is the main method, and each molecule has the spin that is lowest in it. Open shells are unrestricted, and so is a singlet saddle, pair's complex or molecule with a partly filled d shell, where ωB97X-D3(BJ) finds that lower. Those states were tested for stability only in that functional, from which the others start. The d⁰ molecules of Cr, Ru and Os were tested too, unless a doubt says otherwise, but are taken as open shells only where all four functionals prefer that by 8 kJ/mol or more, since exact exchange favours it. Other singlet molecules are restricted and untested. r²SCAN has no exact exchange, and usually puts barriers too low. Spin–orbit coupling is left out, but for the levels of free O, OH and halogen atoms, which are from separate first-order PBE0 runs in our DFT code.", "thermal_terms": "Ideal gases at 1 bar, of rigid rotors with unscaled harmonic vibrations, each in one conformer. The entropy of modes under about 100 cm⁻¹ is damped by Grimme's formula. All the methods share these terms.", "rates": "Transition-state theory from the free reactants over each saddle, with Eckart's tunnelling. That is in series with their meeting, as hard spheres 5 Å across, and with the products' parting, by detailed balance with such a meeting (or for a single product, with its falling apart at kT/h). They're forward rates, in the limit of high pressure, with any complex in a steady state. An error of 10 kJ/mol changes one eightfold at 300 °C. The shared entropies' error can be tenfold too, and isn't in the spread."}, "known_errors": ["Against measurements on small molecules, ωB97M-V missed three of our five marks. Its reaction enthalpies are off by 7 kJ/mol on average (8%) in 27 cases with no transition metal, which passed, and by 20 (24%) in 14 with one, which missed. Its 16 rates of abstraction are off threefold on average, which passed. Its 12 other rates are off twentyfold, and their changes between like cases by 106%, which missed. The worst are its only two of transition metals: Ti(NMe2)4 with NH3 is ten million times too slow, for no known reason, and Fe(CO)4 with H2, which changes spin, 20,000 times too fast. Its 20 activation energies are off by 7 kJ/mol (42%), which missed. In that order CCSD(T), which lacks that Ti case, is off by 6%, 16%, elevenfold, eightfold and 21%. Four more cases have no calculated rate. Nearly all the rates are of silanes and germanes, and none is of Mo, W, Ru, Rh or Ir, nor of an exchange between centres, a silylation, an addition to an oxo or a transfer of O.", "In 47 random cases with a rate, most of them small, a separate search from other random starts gave one over ten times higher in 1 (2%), by 300,000 times, and over ten times lower in 2.", "DFT refines only the potential's lowest saddle for a stage, unless that fails. "], "molecules": {"Ta((CH3)3CN)(N(CH3)2)3": {"spin": "singlet", "charges_e": ["Ta +0.67"], "dipole_D": 1.52, "symmetry_number": 3}, "SiH4": {"spin": "singlet", "reacting_bonds": ["Si–H 1.48 Å, order 0.96"], "charges_e": ["Si +0.29"], "dipole_D": 0.0, "symmetry_number": 12}, "TaH(SiH3NC(CH3)3)(N(CH3)2)3": {"spin": "singlet", "reacting_bonds": ["Ta–H 1.78 Å, order 0.99", "Si–N 1.71 Å, order 1.05"], "charges_e": ["Ta +0.61", "Si +0.32"], "dipole_D": 2.35, "symmetry_number": 1}}, "the_parted_bond_in_the_product": "Si–H 3.47 Å, order 0.00", "reaction_enthalpy_at_298_K_kJ_mol": {"ωB97M-V": -23.2, "PW6B95-D3(BJ)": -23.4, "PBE0-D3(BJ)": -19.7, "r²SCAN-D4": -18.7, "range": "4.7 kJ/mol, 22% of their mean size", "signs": "agree"}, "of_which_zero_point_kJ_mol": 14.7, "reaction_entropy_at_298_K_J_mol_K": -173.9, "ωB97M-V_reaction_free_energy_at_1_bar_kJ_mol": {"100 °C": 41.3, "200 °C": 58.1, "300 °C": 74.6, "400 °C": 90.9}, "paths": [{"whole_spin": "singlet", "tries": 200, "path": "The lowest found. A lower one may exist.", "stages": [{"saddle_between": "the reactants' complex and the product, by descents on the potential, whose saddle is like this one", "imaginary_mode_cm-1": "168i", "enthalpy_over_the_free_reactants_at_298_K_kJ_mol": {"ωB97M-V": 42.2, "PW6B95-D3(BJ)": 35.2, "PBE0-D3(BJ)": 33.6, "r²SCAN-D4": 35.7, "range": "8.6 kJ/mol, 23% of their mean size", "signs": "agree"}, "of_which_zero_point_kJ_mol": 11.7, "entropy_at_298_K_J_mol_K": -168.3, "parting": ["Si–H 1.60 Å, order 0.59"], "forming": ["Ta–H 2.00 Å, order 0.34", "Si–N 1.94 Å, order 0.61"], "other_bonds_between_the_two": ["Ta–Si 2.90 Å, order 0.30"], "charge_on_the_first_reactants_atoms_e": 0.22, "structure_Å": "Ta 0.00 0.00 0.00; C -1.45 2.89 -1.34; H -0.96 3.06 -0.37; H -1.70 3.86 -1.78; H -2.39 2.34 -1.15; C -0.54 2.08 -2.28; C 0.81 2.80 -2.42; H 1.48 2.24 -3.08; H 1.29 2.91 -1.44; H 0.67 3.81 -2.85; C -1.24 1.97 -3.64; H -2.19 1.42 -3.55; H -1.46 2.97 -4.04; H -0.61 1.44 -4.38; N -0.30 0.75 -1.71; C 2.99 -0.37 -0.65; H 2.63 -0.01 -1.62; H 3.41 -1.38 -0.79; H 3.81 0.30 -0.33; N 1.92 -0.37 0.33; C 2.36 -0.82 1.64; H 2.75 -1.86 1.61; H 3.17 -0.18 2.03; H 1.53 -0.79 2.37; C -1.46 -1.70 2.01; H -2.43 -1.49 2.50; H -0.68 -1.21 2.61; H -1.29 -2.79 2.04; N -1.45 -1.20 0.64; C -2.50 -1.78 -0.18; H -2.41 -2.88 -0.22; H -2.45 -1.40 -1.20; H -3.50 -1.54 0.24; C -1.47 1.74 2.06; H -1.37 1.68 3.16; H -1.81 2.77 1.81; H -2.27 1.04 1.75; N -0.22 1.42 1.40; C 0.84 2.34 1.79; H 0.99 2.32 2.89; H 0.59 3.38 1.51; H 1.78 2.07 1.31; Si 0.17 -0.80 -2.78; H 0.19 -1.48 -1.33; H 0.85 -2.10 -3.22; H 1.07 0.07 -3.62; H -1.19 -1.02 -3.36"}]}], "rates": {"°C": [100, 200, 300, 400], "log10_rate_constant_cm3_per_molecule_and_s": {"ωB97M-V": [-21.1, -19.6, -18.6, -17.9], "PW6B95-D3(BJ)": [-20.1, -18.8, -18.0, -17.3], "PBE0-D3(BJ)": [-19.9, -18.7, -17.8, -17.2], "r²SCAN-D4": [-20.2, -18.9, -18.0, -17.4], "range": [1.2, 0.9, 0.8, 0.7]}, "ωB97M-V_log10_chance_per_collision": [-11.7, -10.3, -9.3, -8.6], "ωB97M-V_limited_at_300_°C_by": "a saddle", "ωB97M-V_tunnelling_factor_at_the_highest_saddle": [1.0, 1.0, 1.0, 1.0]}, "doubts": ["A single product has to lose its energy in collisions, so at a reactor's low pressure the rate can be far lower, or the product may fall apart in another way."], "run_times": ["search over shapes, conformers and spins, with the learned potential OrbMol-v2, 2 runs (42 to 47 atoms): 234 to 306 s each on 16 vCPUs (AMD EPYC).", "ωB97X-D3(BJ) relaxations and vibrations, and single points in four functionals, in PySCF, 2 runs (42 to 47 atoms): 6,239 to 9,541 s each on 32 vCPUs (AMD EPYC).", "search over shapes, conformers and spins, with the learned potential OrbMol-v2 (5 atoms): 13 s on 4 vCPUs (Intel Xeon).", "ωB97X-D3(BJ) relaxations and vibrations, and single points in four functionals, in PySCF (5 atoms): 24 s on 4 vCPUs (AMD EPYC).", "search for a reaction's path, with the learned potential OrbMol-v2 (47 atoms): 2,658 s on 16 vCPUs (Intel Xeon).", "ωB97X-D3(BJ) saddle search and vibrations, and single points in four functionals, in PySCF (47 atoms): 11,238 s on 32 vCPUs (Intel Xeon).", "search for a reaction's path, with the learned potential OrbMol-v2 (47 atoms): 3,885 s on 32 vCPUs (AMD EPYC)."]}